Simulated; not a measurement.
{"formula": "Tl2RaS2", "space_group": "R-3m", "property": "orbital make-up of the electronic states", "method": {"name": "r²SCAN+rVV10, with Löwdin's projections of the states", "program": "our DFT code", "known_error": "In our tests on 61 crystals, our DFT code and VASP agreed within 0.05 eV on a centre and 1 point on a share nine times in ten, but another choice of orbitals often changes a share by 10 to 60% of itself, and typically moves a centre by 0.1 eV, or by 0.3 for an early metal's d and 0.7 for a metal's p."}, "notes": ["Our DFT code projects the states on free atoms' orbitals, made orthogonal by Löwdin's method, and our own script averages over energy, so counts and shares are approximate.", "A shell's centre is the mean energy of the middle 80% of its filled states, over all its element's atoms, and its marks are the means around their 10% and 90% points. Its count includes its share of the bonds, so a formally empty shell has one too.", "Energies are from the valence-band top, and states are counted down to −17 eV. A shell may have gaps between its marks, so its centre is a mean and needn't be a level. Weight in a distant band can pull a mark far out, and the centre too.", "The shares of the highest filled and the lowest empty state are means over any states that are degenerate with them. Those within 0.3 eV can differ, since a flatter band nearby can outweigh that state.", "The rest of the states lies in shells that aren't named, such as most elements' outer s, or in no orbital, as between the atoms. Most metals' empty p shells aren't projected on, so their neighbours' counts and shares take in part of that weight.", "The empty d shell of Ra is projected on for the shares, and not for the counts.", "The d shell of Ra is wide enough to take in part of the neighbours' states, so its weight in the filled states can be too high.", "These states are calculated without spin–orbit coupling, which would split Tl 6p.", "The remaining notes are on the crystal's structure and ground state.", "Nearly all the compounds of Ra from which the hull is built are copies of like elements' compounds, so a missing competing phase is likelier than usual.", "The gap in r²SCAN+rVV10 is typically 20 to 30% too narrow, by our tests.", "With spin–orbit coupling a gap in r²SCAN+rVV10 is usually too narrow, so it needn't be nearer the real one than the gap without."], "values": {"filled_shells": {"Tl 6s": {"electrons_per_atom": 1.7, "centre_eV": -4.72, "lower_mark_eV": -6.4, "upper_mark_eV": -0.8}, "Tl 6p": {"electrons_per_atom": 1.2, "centre_eV": null, "lower_mark_eV": null, "upper_mark_eV": -1.1}, "S 3p": {"electrons_per_atom": 5.0, "centre_eV": -1.84, "lower_mark_eV": -4.0, "upper_mark_eV": -0.9}}, "shares_within_0.3_eV_of_the_valence_band_top_percent": {"S 3p": 61, "Tl 6s": 27, "Ra 6d": 5, "Tl 6p": 2, "the rest": 5}, "shares_within_0.3_eV_of_the_conduction_band_bottom_percent": {"Tl 6p": 44, "Ra 6d": 24, "S 3p": 13, "Tl 6s": 6, "the rest": 14}, "shares_of_the_highest_filled_state_percent": {"S 3p": 69, "Tl 6s": 25, "Tl 6p": 1, "the rest": 5}, "shares_of_the_lowest_empty_state_percent": {"Tl 6p": 37, "Ra 6d": 31, "S 3p": 13, "Tl 6s": 6, "the rest": 13}}, "structure": {"cell": {"a": 4.462, "c": 27.811}, "sites": [["Tl", "6c", 0, 0, 0.2086], ["Ra", "3a", 0, 0, 0], ["S", "6c", 0, 0, 0.4028]], "relaxed_in": "r²SCAN+rVV10", "starting_structure": "a guess, made by putting other elements into another crystal's structure, with its cell estimated from like compounds, by learned potentials and a fit to DFT's volumes"}, "ground_state": {"method": "r²SCAN+rVV10", "program": "our DFT code", "energy_above_hull_meV_per_atom": 12, "magnetic_order": "none"}, "notes_on_the_results": {"notes": ["Part of Tl 6p lies far down, among the s bands, which pull its lower mark down to −11.8 eV, and can pull its centre too, which comes out at −3.63 eV, so neither is given as a value."]}, "run_times": {"this_property": ["Our DFT code, r²SCAN+rVV10 single point with density of states, 2 runs (5 atoms, 7×7×7 k-mesh, 15×15×15 k-mesh for the density of states): 19 to 23 s each on 16 vCPUs (Intel Xeon).", "Of these, the runs added for the analysis of the shells (methods run: r²SCAN+rVV10) used 5.1 vCPU-minutes.", "Of these, the runs added for the analysis of the band edges (methods run: r²SCAN+rVV10) used 6.1 vCPU-minutes.", "A calculation may also rest on runs that weren't added for it."]}}